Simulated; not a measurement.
{"material": "Im-3m Li(110) on R-3m MgAl₂Se₄(0001)", "family": "metals on semiconductors and insulators", "design": {"substrate": "MgAl2Se4", "film": "Li", "fit": 1}, "method": "One abrupt interface between two stoichiometric slabs in vacuum, at 0 K, with the film strained to the substrate. Indices are on the axes of each space group's standard setting. Each crystal was relaxed beforehand in r²SCAN+rVV10 in VASP. The learned potential PET-MAD ranked its faces and endings, and with D3 chose the arrangement, and but for magnetic metals and some other magnets set the film's thinning and inner displacements and each slab's far face, which DFT holds as they are. r²SCAN+rVV10 in our DFT code (PAW, 480 eV, dipole correction) relaxed up to 6 Å on each side of the interface, and the same atoms of each slab alone, for up to three pairs of endings. The values are those of the pair with the highest work of separation less the cost of its two cuts, which is the potential's less what the bare slabs gain in DFT. Band edges are those of the unstrained bulk crystals in HSE06, plus any spin–orbit shift from r²SCAN in VASP, lined up by the atoms' potentials in each slab's middle, and followed to the interface along any field there.", "check_against_measurements": {"summary": "The barriers were compared with published measurements on 249 pairs, whatever face was measured and with a pair's two barriers related by its measured gap, and were 0.45 eV off for electrons and 0.53 for holes (root mean square), with the largest misses on wide gaps. Their differences between two substrates under one metal beat predicting none, though for electrons only narrowly without the gaps of over 5 eV, but those between two metals on one substrate didn't: they were 0.44 eV off against 0.38, though 70% of those measured at 0.2 eV or more had the right sign. The works were compared with those of 62 pairs, mostly from liquid drops on ceramics or glass and then raised by 28% (the median by which the solid metals' calculated surface energies exceed their liquids' measured surface tensions), and were 0.76 J/m² too high on average, most of all on nitrides, SiC and diamond, and their differences were worse than predicting none (1.04 against 0.54 J/m²). The dipole is unchecked. Where two metals' barriers were calculated to differ by 0.65 eV or more, the measured difference was typically a third of that, so a ranking of metals is the calculation's, and may not hold in real contacts. The 25 electron barriers that were calculated at 0.6 eV or less, with 1.5 eV or more for holes, were 0.5 eV too low on average. About a fifth of the library was added after this comparison: most of its magnets, ordered alloys and semimetals, every crystal of over 24 atoms, and those with Pr, Nd or a noble gas. Eleven electron barriers with those metals, seven of them Cr's, were then 0.77 eV off, or 0.43 without Cr on BN, which was 2.2 eV too low. Three more were stopped unfinished.", "properties": {"electron barrier": {"bar": "missed, with an error in a change of substrate of 0.63 eV, against a bar of 0.40 and 1.31 for predicting no change", "least_change_taken_as_resolved": "0.65 eV"}, "hole barrier": {"bar": "missed, with an error in a change of substrate of 0.80 eV, against a bar of 0.40 and 1.71 for predicting no change", "least_change_taken_as_resolved": "0.8 eV"}}, "failed": {"a barrier's change between two metals on one substrate": "an error of 0.44 eV, against a bar of 0.40 and 0.38 for predicting no change", "work of separation": "an error in a change of 1.04 J/m², against a bar of 0.45 and 0.54 for predicting no change"}}, "known_limit": "Against measurements of liquid metals on crystals with a gap, this method's works of separation did worse than predicting no change. They are those of ideal, clean faces, and can be many times the measured ones, above all on diamond, SiC and nitrides. Our DFT code often warns that a k-mesh, which is shifted off Γ, lacks the crystal's symmetry. For 107 bulk crystals with that warning, the HSE06 gaps were within 0.1 eV of VASP's. Its effect on the slabs is untested.", "warnings": ["Nothing tests how far the two crystals would react in time, or whether this interface could be grown. Other faces, endings or oxygen contents can give very different values."], "caution": "Some of these results are doubtful; see the notes after them.", "substrate": {"formula": "MgAl2Se4", "space_group": "R-3m", "lattice_lengths_A": [3.874, 3.874, 38.571], "face": "(0001)", "cells_in_the_ending": 1, "outer_planes_before_relaxing": "Se, Al at 1.1 Å", "on_the_relaxed_bare_face": "each element's outermost atom lies at a depth of 0.0 Å for Se, 1.1 Å for Al and 4.8 Å for Mg", "hse06_gap_eV": 1.96, "r2scan_rvv10_gap_without_spin_orbit_coupling_eV": 1.75, "spin_orbit_coupling_included": true, "bare_ionisation_energy_eV": 5.38, "bare_electron_affinity_eV": 3.42}, "film": {"formula": "Li", "space_group": "Im-3m", "lattice_lengths_A": [3.474, 3.474, 3.474], "face": "(110)", "cells_in_the_ending": 1, "outer_planes_before_relaxing": "Li, Li at 2.5 Å", "note": "The lattice lengths are the unstrained crystal's, and the bare levels the strained film's.", "bare_work_function_eV": 3.37}, "fit": "8 cells of Li(110) on 5 of MgAl₂Se₄(0001), with [001] along [10-10], in 65.0 Å² and 110 atoms; the film is strained by −1.4% and −3.4% in the plane and +1.9% along its normal", "values": {"electron_barrier_eV": -0.16, "hole_barrier_eV": 2.12, "work_of_separation_J_per_m2": 0.28, "shortest_distance_across_A": 2.59, "interface_dipole_eV": 0.11}, "standard_errors": {"electron_barrier_eV": 0.2, "hole_barrier_eV": 0.2, "interface_dipole_eV": 0.2}, "definitions": {"electron_barrier_eV": "The substrate's conduction edge less the Fermi level.", "hole_barrier_eV": "The Fermi level less the substrate's valence edge.", "work_of_separation_J_per_m2": "The energy to part the interface into two relaxed slabs, with the film still strained.", "shortest_distance_across_A": "The shortest distance between an atom of the substrate and one of the film.", "interface_dipole_eV": "How far joining raises the film's levels against the substrate's, from where a common vacuum level puts them.", "standard_errors": "Rough allowances for tied endings, a field in a slab, charge in r²SCAN's bands or a semimetal's gap on the k-mesh. They aren't statistical, and leave out the method's own error."}, "search": ["the learned potential PET-MAD, with D3's dispersion, relaxed 32 placings, and has a work of separation of 0.61 J/m² for this one", "MgAl₂Se₄ ends, before relaxing and in one cell of its face, in Se, Al at 1.1 Å"], "other_endings": [], "bonding": "shortest distance across 2.59 Å (Li–Se, the film's atom first); contacts within 1.17 times their covalent radii and 0.7 Å of both atoms' shortest: Li–Se 6.2 per nm² at 2.59–2.90 Å", "structure": {"cell_A": [[0.0, 6.71, 0.0], [-9.685, -3.355, 0.0], [0.0, 0.0, 48.0]], "symbols": "Se Al Se Mg Se Al Se Se Al Se Mg Se Al Se Se Al Se Mg Se Al Se Se Al Se Mg Se Al Se Se Al Se Mg Se Al Se Se Al Se Mg Se Al Se Se Al Se Mg Se Al Se Se Al Se Mg Se Al Se Se Al Se Mg Se Al Se Se Al Se Mg Se Al Se Li Li Li Li Li Li Li Li Li Li Li Li Li Li Li Li Li Li Li Li Li Li Li Li Li Li Li Li Li Li Li Li Li Li Li Li Li Li Li Li", "substrate_atoms": 70, "positions_from_the_learned_potential_A": [[-5.81, 1.1, 6.74], [-7.75, 2.22, 7.8], [-7.75, 2.24, 10.08], [-5.81, 1.12, 11.51], [-5.81, 3.36, 12.95], [-7.75, 0.0, 15.23], [-5.81, 1.12, 16.28], [-5.81, 3.36, 19.6], [-5.81, 1.12, 20.65], [-5.81, 1.12, 22.94], [-7.75, -0.0, 24.37], [-7.75, 2.24, 25.85], [-7.76, 2.24, 28.12], [-7.73, 0.01, 29.23], [-1.93, 1.1, 6.74], [-3.87, 2.22, 7.8], [-3.87, 2.24, 10.08], [-1.94, 1.12, 11.51], [-1.94, 3.36, 12.95], [-3.87, 0.0, 15.23], [-1.94, 1.12, 16.28], [-1.94, 3.36, 19.6], [-1.94, 1.12, 20.65], [-1.94, 1.12, 22.94], [-3.87, -0.0, 24.37], [-3.87, 2.24, 25.82], [-3.87, 2.24, 28.09], [-3.87, 0.01, 29.15], [-3.87, 4.46, 6.74], [-5.81, -1.13, 7.8], [-5.81, -1.12, 10.08], [-3.87, 4.47, 11.51], [-3.87, -0.0, 12.95], [-5.81, 3.36, 15.23], [-3.87, 4.47, 16.28], [-3.87, -0.0, 19.6], [-3.87, 4.47, 20.65], [-3.87, 4.47, 22.94], [-5.81, 3.36, 24.37], [-5.82, -1.12, 25.82], [-5.81, -1.1, 28.09], [-5.8, 3.36, 29.24], [-7.74, -2.25, 6.74], [-9.68, -1.13, 7.8], [-9.68, -1.12, 10.08], [-7.75, -2.24, 11.51], [-7.75, -0.0, 12.95], [-0.0, 0.0, 15.23], [-7.75, -2.24, 16.28], [-7.75, -0.0, 19.6], [-7.75, -2.24, 20.65], [-7.75, -2.24, 22.94], [0.0, 0.0, 24.37], [-0.0, 2.24, 25.85], [-9.67, -1.11, 28.12], [-0.02, 0.01, 29.23], [-9.68, 1.1, 6.74], [-1.93, 5.58, 7.8], [-1.94, 5.59, 10.08], [0.0, 4.47, 11.51], [-0.0, 6.71, 12.95], [-1.94, 3.36, 15.23], [-9.69, 1.12, 16.28], [-0.0, 6.71, 19.6], [0.0, 4.47, 20.65], [-9.69, 1.12, 22.94], [-1.94, 3.36, 24.37], [-1.93, 5.59, 25.82], [-1.94, 5.61, 28.09], [-1.95, 3.36, 29.23], [-1.36, 1.62, 41.26], [-1.35, -0.06, 38.87], [-1.35, 1.61, 36.42], [-1.46, -0.05, 33.9], [-1.43, 1.66, 31.42], [-8.62, 3.3, 41.26], [-8.62, 1.62, 38.87], [-8.61, 3.29, 36.42], [-8.68, 1.63, 34.02], [-8.84, 3.3, 31.72], [-3.78, -0.06, 41.26], [-3.77, 4.97, 38.87], [-3.77, -0.06, 36.42], [-3.84, 4.93, 33.96], [-3.88, -0.06, 31.69], [-1.36, 4.97, 41.26], [-1.35, 3.29, 38.87], [-1.35, 4.97, 36.42], [-1.37, 3.3, 33.88], [-1.4, 4.92, 31.45], [-8.62, -0.06, 41.26], [-8.62, -1.74, 38.87], [-8.61, -0.06, 36.42], [-8.67, -1.73, 34.02], [-8.59, -0.06, 31.72], [-6.2, -1.74, 41.26], [-6.19, 3.29, 38.87], [-6.19, -1.74, 36.42], [-6.29, 3.3, 33.9], [-6.34, -1.81, 31.46], [-3.78, 3.3, 41.26], [-3.77, 1.62, 38.87], [-3.77, 3.29, 36.42], [-3.83, 1.68, 33.95], [-3.86, 3.34, 31.49], [-6.2, 1.62, 41.26], [-6.19, -0.06, 38.87], [-6.19, 1.61, 36.42], [-6.21, -0.05, 33.9], [-6.31, 1.67, 31.43]], "relaxed_positions_A": [[-5.81, 1.1, 6.74], [-7.75, 2.22, 7.8], [-7.75, 2.24, 10.08], [-5.81, 1.12, 11.51], [-5.81, 3.36, 12.95], [-7.75, 0.0, 15.23], [-5.81, 1.12, 16.28], [-5.81, 3.36, 19.6], [-5.81, 1.12, 20.65], [-5.81, 1.12, 22.94], [-7.75, 0.0, 24.37], [-7.74, 2.24, 25.82], [-7.76, 2.22, 28.1], [-7.75, -0.0, 29.17], [-1.93, 1.1, 6.74], [-3.87, 2.22, 7.8], [-3.87, 2.24, 10.08], [-1.94, 1.12, 11.51], [-1.94, 3.36, 12.95], [-3.87, 0.0, 15.23], [-1.94, 1.12, 16.28], [-1.94, 3.36, 19.6], [-1.94, 1.12, 20.65], [-1.94, 1.12, 22.94], [-3.87, 0.0, 24.37], [-3.87, 2.24, 25.81], [-3.88, 2.23, 28.09], [-3.88, 0.0, 29.13], [-3.87, 4.46, 6.74], [-5.81, -1.13, 7.8], [-5.81, -1.12, 10.08], [-3.87, 4.47, 11.51], [-3.87, 0.0, 12.95], [-5.81, 3.36, 15.23], [-3.87, 4.47, 16.28], [-3.87, 0.0, 19.6], [-3.87, 4.47, 20.65], [-3.87, 4.47, 22.94], [-5.81, 3.36, 24.37], [-5.81, -1.12, 25.81], [-5.82, -1.13, 28.09], [-5.81, 3.35, 29.19], [-7.74, -2.25, 6.74], [-9.68, -1.13, 7.8], [-9.68, -1.12, 10.08], [-7.75, -2.24, 11.51], [-7.75, 0.0, 12.95], [0.0, 0.0, 15.23], [-7.75, -2.24, 16.28], [-7.75, 0.0, 19.6], [-7.75, -2.24, 20.65], [-7.75, -2.24, 22.94], [0.0, 0.0, 24.37], [-0.0, 2.24, 25.81], [-9.68, -1.14, 28.1], [-0.01, -0.01, 29.18], [-9.68, 1.1, 6.74], [-1.93, 5.58, 7.8], [-1.94, 5.59, 10.08], [0.0, 4.47, 11.51], [0.0, 6.71, 12.95], [-1.94, 3.36, 15.23], [-9.69, 1.12, 16.28], [0.0, 6.71, 19.6], [0.0, 4.47, 20.65], [-9.69, 1.12, 22.94], [-1.94, 3.36, 24.37], [-1.93, 5.59, 25.81], [-1.95, 5.58, 28.09], [-1.94, 3.35, 29.19], [-1.38, 1.62, 41.38], [-1.38, -0.06, 38.99], [-1.37, 1.61, 36.54], [-1.48, -0.07, 34.01], [-1.43, 1.69, 31.6], [-8.65, 3.3, 41.38], [-8.64, 1.62, 38.99], [-8.64, 3.29, 36.54], [-8.68, 1.62, 34.04], [-8.87, 3.29, 31.71], [-3.8, -0.06, 41.38], [-3.8, 4.97, 38.99], [-3.79, -0.07, 36.54], [-3.84, 4.91, 34.02], [-3.87, -0.06, 31.72], [-1.38, 4.97, 41.38], [-1.38, 3.29, 38.99], [-1.37, 4.97, 36.54], [-1.35, 3.28, 34.04], [-1.44, 4.86, 31.61], [-8.65, -0.06, 41.38], [-8.64, -1.74, 38.99], [-8.64, -0.07, 36.54], [-8.67, -1.74, 34.05], [-8.55, -0.05, 31.71], [-6.23, -1.74, 41.38], [-6.22, 3.29, 38.99], [-6.22, -1.74, 36.54], [-6.3, 3.27, 34.04], [-6.31, -1.86, 31.63], [-3.8, 3.3, 41.38], [-3.8, 1.62, 38.99], [-3.79, 3.29, 36.54], [-3.83, 1.69, 34.01], [-3.86, 3.31, 31.59], [-6.23, 1.62, 41.38], [-6.22, -0.06, 38.99], [-6.22, 1.61, 36.54], [-6.2, -0.06, 34.01], [-6.29, 1.69, 31.59]], "largest_force_eV_per_A": 0.025}, "notes_on_the_results": {"warnings": ["The Fermi level has reached r²SCAN's own conduction band, whose carriers hold it back, so the barriers are less sure. The edges are read just behind the relaxed atoms.", "A negative barrier's size isn't reliable, since the edges were corrected after the charge had settled, and the k-mesh misses the band's extremum. It means that there is little or no barrier, and that the other is about the gap."]}, "run_times": ["structure search with the learned potential PET-MAD and D3 (110 atoms): 102 s on 16 vCPUs (AMD EPYC).", "r²SCAN+rVV10 potentials and edges of a bulk crystal in our DFT code (7 atoms): 10 s on 16 vCPUs (AMD EPYC).", "HSE06 band edges of a bulk crystal in our DFT code (7 atoms): 10 s on 16 vCPUs (AMD EPYC).", "r²SCAN+rVV10 relaxation of a slab in our DFT code, 2 runs (70 to 110 atoms): 54 to 361 s each on 16 vCPUs (AMD EPYC, Intel Xeon).", "r²SCAN+rVV10 single point of a slab in our DFT code, 2 runs (70 to 110 atoms): 82 to 289 s each on 16 vCPUs (AMD EPYC, Intel Xeon).", "r²SCAN+rVV10 relaxation of a slab in our DFT code (40 atoms): 37 s on 16 vCPUs (Intel Xeon).", "r²SCAN+rVV10 single point of a slab in our DFT code (40 atoms): 91 s on 16 vCPUs (Intel Xeon)."]}